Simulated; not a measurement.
{"series": "Adsorption of the compounds MCl4 on TiN(111), with a full layer of NH in the places of the next N", "what_changes": "the central atom M", "about": "These values are gathered from the members' own records, and the series may have further members that aren't given here. A pair of members is compared in the methods that have both. The methods disagree on it if two put it in opposite orders, each by more than any stated margin, and it's otherwise too close to tell if one is within that margin. Signs are counted likewise. A percentage is null where the mean size is within the margin. Agreement between methods doesn't show that they're right.", "quantities": [{"quantity": "adsorption energy, in eV", "methods_and_checks": ["Plane-wave PAW DFT, with one adsorbate in a periodic slab's cell. A learned potential proposed the poses, r²SCAN+rVV10 relaxed the best, and the other functionals took its lowest structure, which they relaxed again on metals and left as it was elsewhere, so another form may be lower in them. Each value is for the lowest structure found in which the adsorbate stays whole, counted from the clean slab and the free adsorbate, and is negative for binding. A member that reacted in every start, or in effect in its lowest structure, is missing. Reactions weren't searched for and no barrier was calculated, so a member with no remark on a lower product may be only metastable too. Members can also differ in their cell, as each one's coverage shows, and unlike surfaces in their slab's thickness and in how fully they're ended."], "members": [{"member": "SiCl4", "note": "1.1 per nm²; no bond to the surface; its class is unchecked against measurements", "r²SCAN+rVV10": -0.4, "rev-vdW-DF2": -0.35, "vdW-DF2": -0.4}, {"member": "TiCl4", "note": "1.1 per nm²; hydrogen-bonded; its class is unchecked against measurements", "r²SCAN+rVV10": -1.14, "rev-vdW-DF2": -0.91, "vdW-DF2": -1.0}, {"member": "GeCl4", "note": "1.1 per nm²; no bond to the surface; the search also met a lower product of a reaction, at -1.69 eV in r²SCAN+rVV10; its class is unchecked against measurements", "r²SCAN+rVV10": -0.65, "rev-vdW-DF2": -0.77, "vdW-DF2": -1.17}, {"member": "ZrCl4", "note": "1.1 per nm²; Zr bonded to the surface's N at 2.31 Å, hydrogen-bonded; its class is unchecked against measurements", "r²SCAN+rVV10": -1.66, "rev-vdW-DF2": -1.42, "vdW-DF2": -0.67}, {"member": "SnCl4", "note": "1.1 per nm²; hydrogen-bonded; the search also met a lower product of a reaction, at -2.28 eV in r²SCAN+rVV10; its class is unchecked against measurements", "r²SCAN+rVV10": -1.48, "rev-vdW-DF2": -1.53, "vdW-DF2": -1.92}, {"member": "HfCl4", "note": "1.1 per nm²; Hf bonded to the surface's N at 2.28 Å, hydrogen-bonded; its class is unchecked against measurements", "r²SCAN+rVV10": -1.57, "rev-vdW-DF2": -1.31, "vdW-DF2": -0.56}], "agreement": {"margin": 0.05, "all methods": {"on_each_member's_sign": {"agree": 6, "disagree": 0}, "on_each_pair's_order": {"agree": 8, "disagree": 7}}, "rev-vdW-DF2 against r²SCAN+rVV10": {"on_each_member's_sign": {"agree": 6, "disagree": 0}, "on_each_pair's_order": {"agree": 13, "disagree": 2}, "mean_difference": 0.102, "mean_absolute_difference_as_percent_of_the_mean_size": 13.8, "mean_absolute_difference_in_changes_between_members_as_percent_of_their_mean_size": 31.4}, "vdW-DF2 against r²SCAN+rVV10": {"on_each_member's_sign": {"agree": 6, "disagree": 0}, "on_each_pair's_order": {"agree": 8, "disagree": 7}, "mean_difference": 0.197, "mean_absolute_difference_as_percent_of_the_mean_size": 44.9, "mean_absolute_difference_in_changes_between_members_as_percent_of_their_mean_size": 128.5}}}]}